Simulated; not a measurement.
{"property": "how strain changes a point defect's energies", "host": "In0.5Ga0.5As ordered in (001) planes", "formula": "InGaAs2", "defect": "Pd on a site of Ga", "symbol": "Pd_Ga", "method": "Plane-wave PAW DFT, in a supercell of 256 sites with one k-point away from Γ, Gaussian smearing of 0.01 eV and no symmetry, at 0 K and without vibrations, dispersion or spin–orbit coupling. Each charge starts from its own lowest site, structure and spin, which a search of many sites, rebonded shapes and random moves had found in r²SCAN and HSE06, without strain. Other low shapes or spins were tried again here, and any that came lower was taken. HSE06 relaxed the atoms to 0.005 eV/Å without strain, and to 0.01 at each strain of the series. DD-r²SCAN and r²SCAN each moved the atoms again, without strain. Each method has its own lattice and elastic constants, and its cutoff's middle is 390 eV in HSE06, 450 eV in DD-r²SCAN and 450 eV in r²SCAN. DD-r²SCAN is a dielectric-dependent global hybrid on r²SCAN, whose 8.0% of exact exchange is the inverse of r²SCAN's optical permittivity. Each relaxed cell was searched for lower electronic states, with an open shell's net spin held. A strained one starts from the unstrained structure and magnetic order, so another form may come lower under strain. Dipoles come from the stress less the perfect supercell's, averaged over the defect's own symmetry. Charged formation energies have Kumagai and Oba's correction, with r²SCAN's static permittivity and its slope in the strain. Their dipoles take the band edge's own slope, in place of the program's estimated offset.", "known_error": "Against measurements, and as a share of their mean size, HSE06 missed the volumes of 12 dopants in Si, Ge, GaAs and diamond by 20% on average, the pressure shifts of 16 levels in Si, Ge, GaAs and InP by 19%, and the traceless dipoles of 6 defects in Si and diamond by 26%, with every clear sign right. Most of those levels' shifts are largely the band's own. No other host was checked, and so no oxide or nitride.", "definitions": "Strain and stress are positive in tension. The conventional cell's a lies along x and its b in the plane of x and y, and tensors are listed as xx, yy, zz, yz, xz and xy. The elastic dipole is minus the formation energy's slope in the strain, with the atoms' chemical potentials fixed. The relaxation volume is that energy's slope in the pressure, where 1 Å³ is 6.24 meV/GPa. It's the crystal's change of volume at a fixed number of sites. An atom's listed neighbours are only its nearest, and may leave out bonds that are over about a tenth longer. This ordered cell's [1 0 0] is zinc blende's [1 1 0]. A charged defect's values depend on where its electrons go, and have the Fermi level tied to the valence band's top unless they name the conduction band. Where a strain splits either edge, dipoles and slopes take its mean, while the series takes the highest valence state and the lowest conduction one. Under biaxial strain the crystal is a film on the named plane with a free face, and under uniaxial stress a bar along the named direction with free sides, both by linear elasticity. Slopes are for the printed orientation under each equivalent plane or direction. The series takes at each sign the one that lowers the energy most, as if the defect could turn. Each charge is oriented and turned by itself, so the difference of two charges' printed slopes needn't be a level's. The values hold only for the printed form and its copies under the host's symmetry. Any form on an unlike site or along an unlike bond wasn't strained, though it can lie close in energy and have slopes of the other sign.", "notes": ["At the charge +1: Another spin lay close in the search, so the spin is uncertain.", "At the charge 0: Another spin lay close in the search, so the spin is uncertain.", "At the charge -1: Another spin lay close in the search, so the spin is uncertain."], "host_crystal": {"space_group": "P-4m2", "a_b_c_Å": {"HSE06": [4.16, 4.16, 5.926], "DD-r²SCAN": [4.144, 4.144, 5.91], "r²SCAN": [4.153, 4.153, 5.922]}, "volume_per_atom_Å3": {"HSE06": 25.64, "DD-r²SCAN": 25.38, "r²SCAN": 25.54}, "bulk_modulus_GPa": {"HSE06": 64, "DD-r²SCAN": 66, "r²SCAN": 64}, "elastic_constants_in_HSE06_GPa": {"C11": 119, "C12": 24, "C13": 47, "C33": 100, "C44": 47, "C66": 25}, "band_gap_eV": {"HSE06": 0.61, "DD-r²SCAN": 0.67, "r²SCAN": 0.3}, "gap_under_pressure_meV_per_GPa": {"HSE06": 103.9, "DD-r²SCAN": 99.5, "r²SCAN": 96.0}, "dipole_to_add_per_unit_charge_for_the_conduction_band_in_HSE06_eV": [5.9, 5.9, 8.3, 0.0, 0.0, 0.0]}, "states": [{"charge": 1, "net_spin_μB": 0, "structure_in_HSE06": {"point_group_within_0.04_Å": "mm2", "in_words": "One Pd has 4 As at 2.42 to 2.48 Å, and lies 0.22 Å from a site of Ga, which in the perfect crystal has 4 neighbours at a mean 2.49 Å.", "nearest_atoms_Å": ["Pd 0.00 0.00 0.00", "As 0.00 -2.21 0.98", "As 0.00 2.21 0.98", "As 2.00 0.00 -1.47", "As -2.00 0.00 -1.47"]}, "Bader_charges_and_volumes_in_HSE06": "Pd -0.14 e and 23.0 Å³; the perfect host's As -0.83 e and 31.3 Å³; the perfect host's Ga +0.83 e and 17.1 Å³; the perfect host's In +0.84 e and 22.9 Å³", "elastic_dipole_eV": {"HSE06": [-4.8, 7.9, -6.1, 0.0, 0.0, 0.0], "DD-r²SCAN": [-4.9, 8.3, -5.9, 0.0, 0.0, 0.0], "r²SCAN": [-4.8, 8.2, -5.4, 0.0, 0.0, 0.0]}, "relaxation_volume_Å3": {"HSE06": -2.2, "DD-r²SCAN": -1.6, "r²SCAN": -1.4}, "relaxation_volume_with_the_Fermi_level_at_the_conduction_band_Å3": {"HSE06": 14.4, "DD-r²SCAN": 14.3, "r²SCAN": 14.0}, "slopes_of_the_formation_energy": {"meV_per_%_of_biaxial_strain": {"(0 0 1)": {"HSE06": -88, "DD-r²SCAN": -91, "r²SCAN": -86}}, "meV_per_%_of_strain_under_uniaxial_stress": {"[1 0 0]": {"HSE06": 22, "DD-r²SCAN": 22, "r²SCAN": 24}, "[0 1 0]": {"HSE06": -108, "DD-r²SCAN": -111, "r²SCAN": -109}}}}, {"charge": 0, "net_spin_μB": 1, "structure_in_HSE06": {"point_group_within_0.04_Å": "mm2", "in_words": "One Pd has 4 As at 2.43 to 2.50 Å, and lies 0.23 Å from a site of Ga, which in the perfect crystal has 4 neighbours at a mean 2.49 Å. The largest moments, in μB, are 0.26 on Pd, 0.14 on As and 0.14 on As.", "nearest_atoms_Å": ["Pd 0.00 0.00 0.00", "As 0.00 -2.22 0.99", "As 0.00 2.22 0.99", "As 2.04 0.00 -1.45", "As -2.04 0.00 -1.45"]}, "Bader_charges_and_volumes_in_HSE06": "Pd -0.11 e and 23.1 Å³", "elastic_dipole_eV": {"HSE06": [-2.4, 4.6, -6.2, 0.0, 0.0, 0.0], "DD-r²SCAN": [-2.2, 4.8, -5.9, 0.0, 0.0, 0.0], "r²SCAN": [-2.1, 4.7, -5.6, 0.0, 0.0, 0.0]}, "relaxation_volume_Å3": {"HSE06": -3.1, "DD-r²SCAN": -2.4, "r²SCAN": -2.2}, "slopes_of_the_formation_energy": {"meV_per_%_of_biaxial_strain": {"(0 0 1)": {"HSE06": -80, "DD-r²SCAN": -83, "r²SCAN": -79}}, "meV_per_%_of_strain_under_uniaxial_stress": {"[1 0 0]": {"HSE06": -4, "DD-r²SCAN": -5, "r²SCAN": -4}, "[0 1 0]": {"HSE06": -75, "DD-r²SCAN": -77, "r²SCAN": -74}}}}, {"charge": -1, "net_spin_μB": 0, "structure_in_HSE06": {"point_group_within_0.04_Å": "-42m", "in_words": "One Pd has 4 As at 2.46 Å, and lies on a site of Ga, which in the perfect crystal has 4 neighbours at a mean 2.49 Å.", "nearest_atoms_Å": ["Pd 0.00 0.00 0.00", "As 2.16 0.00 -1.18", "As 0.00 -2.16 1.18", "As -2.16 0.00 -1.18", "As 0.00 2.16 1.18"]}, "Bader_charges_and_volumes_in_HSE06": "Pd -0.14 e and 23.3 Å³", "elastic_dipole_eV": {"HSE06": [1.1, 1.1, -6.3, 0.0, 0.0, 0.0], "DD-r²SCAN": [1.3, 1.3, -6.0, 0.0, 0.0, 0.0], "r²SCAN": [1.3, 1.3, -5.7, 0.0, 0.0, 0.0]}, "relaxation_volume_Å3": {"HSE06": -3.1, "DD-r²SCAN": -2.4, "r²SCAN": -2.3}, "relaxation_volume_with_the_Fermi_level_at_the_conduction_band_Å3": {"HSE06": -19.7, "DD-r²SCAN": -18.4, "r²SCAN": -17.7}, "slopes_of_the_formation_energy": {"meV_per_%_of_biaxial_strain": {"(0 0 1)": {"HSE06": -82, "DD-r²SCAN": -84, "r²SCAN": -80}}, "meV_per_%_of_strain_under_uniaxial_stress": {"[1 0 0], [0 1 0]": {"HSE06": -40, "DD-r²SCAN": -41, "r²SCAN": -39}}}}], "levels": [{"transition": "(+1/0)", "notes": ["In r²SCAN it lies outside the gap."], "above_the_valence_band_eV": {"HSE06": 0.01, "DD-r²SCAN": 0.05, "r²SCAN": -0.03}, "growth_of_its_distance_from_the_valence_band_meV_per_GPa": {"HSE06": -5, "DD-r²SCAN": -5, "r²SCAN": -5}, "growth_of_its_distance_from_the_conduction_band_meV_per_GPa": {"HSE06": 109, "DD-r²SCAN": 104, "r²SCAN": 101}}, {"transition": "(0/-1)", "above_the_valence_band_eV": {"HSE06": 0.35, "DD-r²SCAN": 0.39, "r²SCAN": 0.27}, "growth_of_its_distance_from_the_valence_band_meV_per_GPa": {"HSE06": 0, "DD-r²SCAN": 0, "r²SCAN": -1}, "growth_of_its_distance_from_the_conduction_band_meV_per_GPa": {"HSE06": 104, "DD-r²SCAN": 100, "r²SCAN": 97}}], "agreement_of_the_methods": "Each of the defect's volumes and slopes has 3 methods. Of the 15 that aren't close to zero, they agree on every sign, and their range is a median 7% of the largest size. They agree on the order of the charges' volumes.", "series_in_HSE06": {"hydrostatic_pressure": {"volume_change_%": [-1.5, 0.0, 1.5], "pressure_GPa": [1.0, 0.0, -0.92], "band_gap_eV": [0.708, 0.608, 0.509], "charge_+1": {"change_in_formation_energy_meV": [-15, 0, 13], "the_same_at_the_conduction_band_meV": [85, 0, -86], "mean_distance_from_Pd_to_its_4_nearest_As_Å": [2.44, 2.45, 2.461]}, "charge_0": {"change_in_formation_energy_meV": [-19, 0, 18], "mean_distance_from_Pd_to_its_4_nearest_As_Å": [2.454, 2.464, 2.475]}, "charge_-1": {"change_in_formation_energy_meV": [-20, 0, 18], "mean_distance_from_Pd_to_its_4_nearest_As_Å": [2.451, 2.461, 2.472]}, "(+1/0)_above_the_valence_band_eV": [0.002, 0.006, 0.011], "(0/-1)_above_the_valence_band_eV": [0.346, 0.346, 0.347]}, "biaxial_strain_on_(0 0 1)": {"strain_%": [-2.0, -1.0, 0.0, 1.0, 2.0], "stress_GPa": [-2.12, -1.02, 0.0, 0.96, 1.85], "volume_change_per_unit_strain": 1.05, "band_gap_eV": [0.675, 0.645, 0.608, 0.566, 0.484], "rise_of_the_valence_top_beyond_its_mean_slope_meV": [7, 2, 0, 1, 41], "what_spin–orbit_coupling_would_add_to_that_rise_meV": [1, 0, 0, 0, -10], "charge_+1": {"change_in_formation_energy_meV": [176, 88, 0, -89, -143], "the_same_at_the_conduction_band_meV": [243, 125, 0, -131, -267], "mean_distance_from_Pd_to_its_4_nearest_As_Å": [2.435, 2.442, 2.45, 2.459, 2.467]}, "charge_0": {"change_in_formation_energy_meV": [165, 81, 0, -79, -154], "mean_distance_from_Pd_to_its_4_nearest_As_Å": [2.449, 2.457, 2.464, 2.472, 2.48]}, "charge_-1": {"change_in_formation_energy_meV": [170, 84, 0, -80, -191], "mean_distance_from_Pd_to_its_4_nearest_As_Å": [2.446, 2.454, 2.461, 2.47, 2.478]}, "(+1/0)_above_the_valence_band_eV": [-0.005, 0.0, 0.006, 0.016, -0.005], "notes": ["At -2% and +2%, (+1/0) lies in the valence band, so the charge +1 isn't stable in the gap there, though the supercell holds it."], "(0/-1)_above_the_valence_band_eV": [0.351, 0.348, 0.346, 0.345, 0.31]}, "uniaxial_stress_along_[1 0 0]_unless_another_is_named": {"strain_%": [-1.0, 0.0, 1.0], "stress_GPa": [-0.99, 0.0, 0.95], "volume_change_per_unit_strain": 0.52, "band_gap_eV": [0.587, 0.608, 0.552], "rise_of_the_valence_top_beyond_its_mean_slope_meV": [39, 0, 36], "what_spin–orbit_coupling_would_add_to_that_rise_meV": [-29, 0, -25], "charge_+1": {"direction": ["[1 0 0]", null, "[0 1 0]"], "change_in_formation_energy_meV": [13, 0, -70], "the_same_at_the_conduction_band_meV": [-8, 0, -126], "mean_distance_from_Pd_to_its_4_nearest_As_Å": [2.447, 2.45, 2.455]}, "charge_0": {"direction": ["[1 0 0]", null, "[0 1 0]"], "change_in_formation_energy_meV": [2, 0, -72], "mean_distance_from_Pd_to_its_4_nearest_As_Å": [2.461, 2.464, 2.469]}, "charge_-1": {"change_in_formation_energy_meV": [1, 0, -75], "mean_distance_from_Pd_to_its_4_nearest_As_Å": [2.458, 2.461, 2.466]}, "(+1/0)_above_the_valence_band_eV": [-0.004, 0.006, 0.004], "notes": ["At -1%, (+1/0) lies in the valence band, so the charge +1 isn't stable in the gap there, though the supercell holds it."], "(0/-1)_above_the_valence_band_eV": [0.345, 0.346, 0.344]}}, "run_times": ["r²SCAN relaxation and search for lower states of the perfect supercell, in the DFT code (256 atoms): 312 s on 32 vCPUs (AMD EPYC).", "r²SCAN relaxation, in the DFT code, 2 runs (256 atoms): 555 to 587 s each on 16 vCPUs (AMD EPYC 9755).", "r²SCAN relaxation, in the DFT code, 4 runs (256 atoms): 386 to 621 s each on 32 vCPUs (AMD EPYC 9755, Intel Xeon 6975P-C).", "HSE06 relaxation and search for lower states of the perfect supercell, in the DFT code (256 atoms): 104 s on one H200.", "HSE06 relaxation, in the DFT code, 6 runs (256 atoms): 34 to 52 s each on one H100.", "HSE06 relaxation and search for lower states, in the DFT code, 3 runs (256 atoms): 127 to 175 s each on one H100.", "HSE06 relaxations and searches for lower states under strain of the perfect supercell, in the DFT code, 4 runs (256 atoms): 194 to 353 s each on one H200.", "HSE06 relaxations and searches for lower states under strain, in the DFT code, 3 runs (256 atoms): 924 to 1,309 s each on one H100.", "DD-r²SCAN relaxation and search for lower states of the perfect supercell, in the DFT code (256 atoms): 133 s on one H200.", "DD-r²SCAN relaxation and search for lower states, in the DFT code, 3 runs (256 atoms): 174 to 190 s each on one H100.", "r²SCAN relaxation and search for lower states, in the DFT code, 3 runs (256 atoms): 938 to 2,333 s each on 32 vCPUs (AMD EPYC 9755, Intel Xeon 6975P-C, Intel Xeon Platinum 8488C)."]}